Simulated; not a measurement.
{"formula": "Rh2SbTe3", "space_group": "Pm", "property": "orbital make-up of the electronic states", "method": {"name": "r²SCAN, with Löwdin's projections of the states", "program": "our DFT code", "known_error": "In our tests on 61 crystals, our DFT code and VASP agreed within 0.05 eV on a centre and 1 point on a share nine times in ten, but another choice of orbitals often changes a share by 10 to 60% of itself, and typically moves a centre by 0.1 eV, or by 0.3 for an early metal's d and 0.7 for a metal's p."}, "notes": ["Our DFT code projects the states on free atoms' orbitals, made orthogonal by Löwdin's method, and our own script averages over energy, so counts and shares are approximate.", "A shell's centre is the mean energy of the middle 80% of its filled states, over all its element's atoms, and its marks are the means around their 10% and 90% points. Its count includes its share of the bonds, so a formally empty shell has one too.", "Energies are from the Fermi level, and states are counted down to −12 eV, or −17 for Sb 5s, Sb 5p, Te 5s and Te 5p. A shell may have gaps between its marks, so its centre is a mean and needn't be a level. Weight in a distant band can pull a mark far out, and the centre too.", "Densities of states are of both spins, and are converged to about 5%, except beside narrow peaks and in dips. Those at the Fermi level are averaged over about 0.1 eV, so beside a steep edge they take in its tail.", "The rest of the states lies in shells that aren't named, such as most elements' outer s, or in no orbital, as between the atoms. Most metals' empty p shells aren't projected on, so their neighbours' counts and shares take in part of that weight.", "These states are calculated without spin–orbit coupling, which would split Sb 5p and Te 5p."], "structure": {"cell": {"a": 5.407, "b": 4.073, "c": 6.448, "beta": 90.41}, "sites": [["Rh", "1a", 0, 0, 0], ["Rh", "1b", 0.495, 0.5, 0.5033], ["Sb", "1a", 0.2223, 0, 0.6351], ["Te", "1a", 0.787, 0, 0.3741], ["Te", "1b", 0.2788, 0.5, 0.1352], ["Te", "1b", 0.7192, 0.5, 0.8682]], "relaxed_in": "r²SCAN", "starting_structure": "a guess, made by putting other elements into another crystal's structure, and relaxing or resizing it with learned potentials"}, "values": {"filled_shells": {"Rh 4d": {"electrons_per_atom": 8.3, "centre_eV": -3.27, "lower_mark_eV": -5.4, "upper_mark_eV": -1.8}, "Sb 5s": {"electrons_per_atom": 1.7, "centre_eV": -9.88, "lower_mark_eV": -11.7, "upper_mark_eV": -5.6}, "Sb 5p": {"electrons_per_atom": 3.1, "centre_eV": -3.79, "lower_mark_eV": -7.1, "upper_mark_eV": -1.6}, "Te 5s": {"electrons_per_atom": 1.8, "centre_eV": -12.44, "lower_mark_eV": -13.7, "upper_mark_eV": -7.8}, "Te 5p": {"electrons_per_atom": 4.0, "centre_eV": -4.3, "lower_mark_eV": -6.6, "upper_mark_eV": -1.7}}, "states_at_the_fermi_level_per_eV_per_atom": 0.46, "mean_states_per_eV_per_atom_in_ranges_from_the_fermi_level": {"−1.5 to 0 eV": 0.24, "−0.3 to 0 eV": 0.37, "0 to 0.3 eV": 0.62, "0 to 1.5 eV": 0.63}, "shares_at_the_fermi_level_percent": {"Rh 4d": 46, "Te 5p": 32, "Te 5s": 8, "Sb 5p": 7, "Sb 5s": 4, "the rest": 3}, "states_at_the_fermi_level_per_eV_per_atom_of_its_element": {"Rh 4d": 0.63, "Sb 5s": 0.11, "Sb 5p": 0.19, "Te 5s": 0.073, "Te 5p": 0.29}}, "ground_state": {"method": "r²SCAN", "program": "our DFT code", "energy_above_hull_meV_per_atom": 22, "magnetic_order": "none"}, "notes_on_the_results": {"notes": ["Within 1.5 eV of the Fermi level the density of states, per eV and atom and averaged over about 0.1 eV, is highest (0.73) at +0.95 eV. Within 1.5 eV of the Fermi level it is lowest (0.12) at −0.60 eV."]}, "run_times": {"this_property": ["Our DFT code, r²SCAN single point with density of states (6 atoms, 378 k-points, 1,920-point k-mesh for the density of states): 42 s on 16 vCPUs (AMD EPYC)."]}}